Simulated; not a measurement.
{"material": "P-4m2 Si₃Ge(110) [diamond structure (100)] on R-3 BiI₃(0001)", "family": "junctions of semiconductors and insulators", "design": {"substrate": "BiI3", "film": "Si3Ge", "fit": 1}, "method": "One abrupt interface between two stoichiometric slabs in vacuum, at 0 K, with the film strained to the substrate. Indices are on the axes of each space group's standard setting. Each crystal was relaxed beforehand in r²SCAN+rVV10 in VASP. The learned potential PET-MAD ranked its faces and endings, and with D3 chose the arrangement, and but for magnetic metals and some other magnets set the film's thinning and inner displacements and each slab's far face, which DFT holds as they are. r²SCAN+rVV10 in our DFT code (PAW, 480 eV, dipole correction) relaxed up to 6 Å on each side of the interface, and the same atoms of each slab alone, for up to three pairs of endings. The values are those of the pair with the highest work of separation less the cost of its two cuts, which is the potential's less what the bare slabs gain in DFT. Band edges are those of the unstrained bulk crystals in HSE06, plus any spin–orbit shift, lined up by the atoms' potentials in each slab's middle, and followed to the interface along any field there. The spin–orbit shifts of BiI₃ are HSE06's own, on that build. They're how far the whole zone's edges move, against the mean potential, when the coupling is turned on. The spin–orbit shifts of Si₃Ge are from r²SCAN in VASP.", "check_against_measurements": {"summary": "The valence offsets were compared with published measurements on 103 pairs, whatever face was measured, and the conduction offsets on 40, many of them derived from measured gaps. They were 0.91 and 0.93 eV off (root mean square). Half of the valence offsets were within 0.38 eV, but 19 missed by over 1 eV, and the worst by 3.9 eV. Sorted afterwards, those with a face that is said to be made neutral by a partly filled plane, or with a warning of a field, did no better than predicting no change, and those with a gap of over 6 eV were about 1.2 eV off. The work and the dipole are unchecked. About a fifth of the library was added after this comparison: most of its magnets, ordered alloys and semimetals, every crystal of over 24 atoms, and those with Pr, Nd or a noble gas.", "properties": {"valence offset": {"bar": "missed, with a mean error in a change of 0.92 eV, against a bar of 0.35 and 1.76 for predicting no change", "least_change_taken_as_resolved": "0.95 eV"}, "conduction offset": {"bar": "missed, with a mean error in a change of 0.70 eV, against a bar of 0.35 and 1.42 for predicting no change", "least_change_taken_as_resolved": "0.95 eV"}}}, "known_limit": "Our DFT code often warns that a k-mesh, which is shifted off Γ, lacks the crystal's symmetry. For 107 bulk crystals with that warning, the HSE06 gaps were within 0.1 eV of VASP's. Its effect on the slabs is untested.", "warnings": ["Under this face, Si₃Ge's ordered cell has planes with unlike shares of Si and Ge, where a random alloy's are alike. So its bare levels and the values belong to this ordering and ending, and needn't be the alloy's.", "Si₃Ge is a small ordered cell, which stands for a crystal whose mixed atoms are usually disordered. Its gap and band edges may differ from a random one's by a few tenths of an eV.", "Nothing tests how far the two crystals would react in time, or whether this interface could be grown. Other faces, endings or oxygen contents can give very different values."], "caution": "Some of these results are doubtful; see the notes after them.", "substrate": {"formula": "BiI3", "space_group": "R-3", "lattice_lengths_A": [7.559, 7.559, 20.903], "face": "(0001)", "cells_in_the_ending": 1, "outer_planes_before_relaxing": "I₃, Bi₂ at 1.8 Å", "on_the_relaxed_bare_face": "each element's outermost atom lies at a depth of 0.0 Å for I and 1.8 Å for Bi", "hse06_gap_eV": 1.8, "r2scan_rvv10_gap_without_spin_orbit_coupling_eV": 2.73, "spin_orbit_coupling_included": true, "bare_ionisation_energy_eV": 6.65, "bare_electron_affinity_eV": 4.85}, "film": {"formula": "Si3Ge", "space_group": "P-4m2", "lattice_lengths_A": [3.868, 3.868, 5.496], "face": "(110)", "cells_in_the_ending": 1, "outer_planes_before_relaxing": "Si, SiGe at 1.4 Å, Si₂ at 2.7 Å (the cut goes through a plane of Si₂, and leaves it partly filled, with Si)", "on_the_relaxed_bare_face": "each element's outermost atom lies at a depth of 0.0 Å for Si and 0.7 Å for Ge", "note": "The lattice lengths are the unstrained crystal's, and the bare levels the strained film's.", "hse06_gap_eV": 0.82, "r2scan_rvv10_gap_without_spin_orbit_coupling_eV": 0.47, "spin_orbit_coupling_included": true, "bare_ionisation_energy_eV": 4.88, "bare_electron_affinity_eV": 4.06}, "fit": "5 cells of Si₃Ge(110) on 3 of BiI₃(0001), with [1-1-1] along [1-210], in 148.4 Å² and 272 atoms; the film is strained by +1.3% and −2.5% in the plane and +0.6% along its normal", "values": {"valence_offset_eV": 1.52, "conduction_offset_eV": 0.55, "work_of_separation_J_per_m2": null, "shortest_distance_across_A": 2.53, "interface_dipole_eV": -0.24, "alignment": "staggered (type II), with the lower conduction edge in BiI₃ and the higher valence edge in Si₃Ge"}, "standard_errors": {}, "definitions": {"valence_offset_eV": "The film's valence edge less the substrate's.", "conduction_offset_eV": "The film's conduction edge less the substrate's.", "work_of_separation_J_per_m2": "The energy to part the interface into two relaxed slabs, with the film still strained.", "shortest_distance_across_A": "The shortest distance between an atom of the substrate and one of the film.", "interface_dipole_eV": "How far joining raises the film's levels against the substrate's, from where a common vacuum level puts them."}, "search": ["BiI₃ ends, before relaxing and in one cell of its face, in I₃, Bi₂ at 1.8 Å", "Si₃Ge ends, before relaxing and in one cell of its face, in Si, SiGe at 1.4 Å, Si₂ at 2.7 Å (the cut goes through a plane of Si₂, and leaves it partly filled, with Si)", "Si₃Ge's indices are on its ordered cell's axes, and its (110) is the (100) face of its parent diamond structure", "the far face of Si₃Ge, away from the interface, is capped with hydrogen, which the count of atoms includes"], "other_endings": [], "bonding": "shortest distance across 2.53 Å (Si–I, the film's atom first); contacts within 1.17 times their covalent radii and 0.7 Å of both atoms' shortest: Si–I 2.7 per nm² at 2.53–2.64 Å, Si–Bi 0.7 per nm² at 2.82 Å", "structure": {"cell_A": [[7.559, 0.0, 0.0], [-3.779, 19.638, 0.0], [0.0, 0.0, 60.48]], "symbols": "I I I Bi Bi I I I I I I Bi Bi I I I I I I Bi Bi I I I I I I Bi Bi I I I I I I Bi Bi I I I I I I Bi Bi I I I I I I Bi Bi I I I I I I Bi Bi I I I I I I Bi Bi I I I Si Ge Si Si Si Ge Si Si Si Ge Si Si Si Ge Si Si Si Ge Si Si Si Ge Si Si Si Ge Si Si Si Ge Si Si Si Ge Si Si H H H H Si Ge Si Si Si Ge Si Si Si Ge Si Si Si Ge Si Si Si Ge Si Si Si Ge Si Si Si Ge Si Si Si Ge Si Si Si Ge Si Si H H H H Si Ge Si Si Si Ge Si Si Si Ge Si Si Si Ge Si Si Si Ge Si Si Si Ge Si Si Si Ge Si Si Si Ge Si Si Si Ge Si Si H H H H Si Ge Si Si Si Ge Si Si Si Ge Si Si Si Ge Si Si Si Ge Si Si Si Ge Si Si Si Ge Si Si Si Ge Si Si Si Ge Si Si H H H H Si Ge Si Si Si Ge Si Si Si Ge Si Si Si Ge Si Si Si Ge Si Si Si Ge Si Si Si Ge Si Si Si Ge Si Si Si Ge Si Si H H H H", "substrate_atoms": 72, "positions_from_the_learned_potential_A": [[1.26, 6.53, 7.82], [1.25, 2.19, 7.82], [5.05, 4.37, 7.82], [-3.78, 19.64, 9.62], [0.0, 4.37, 9.62], [2.52, 4.38, 11.42], [6.32, 2.17, 11.42], [6.28, 6.53, 11.42], [5.03, 4.34, 14.7], [5.02, 0.02, 14.7], [1.28, 2.19, 14.7], [0.0, 4.36, 16.49], [3.78, 2.18, 16.52], [6.31, 2.2, 18.31], [-1.24, 6.53, 18.31], [2.5, 4.36, 18.31], [1.19, 2.1, 22.13], [5.01, 4.3, 21.65], [4.84, 0.13, 22.13], [3.47, 2.34, 24.25], [3.55, 19.62, 23.69], [-1.46, 18.49, 25.47], [2.17, 4.86, 25.07], [6.26, 2.6, 25.85], [5.04, 13.08, 7.82], [5.03, 8.74, 7.82], [1.27, 10.91, 7.82], [3.78, 6.55, 9.62], [3.78, 10.91, 9.62], [-1.26, 10.93, 11.42], [2.54, 8.72, 11.42], [2.5, 13.08, 11.42], [1.25, 10.89, 14.7], [1.24, 6.56, 14.7], [5.06, 8.73, 14.7], [3.78, 10.91, 16.49], [0.0, 8.73, 16.52], [2.53, 8.75, 18.31], [2.54, 13.07, 18.31], [-1.28, 10.9, 18.31], [5.06, 8.79, 21.42], [1.25, 10.84, 21.47], [1.29, 6.55, 21.38], [-0.12, 8.66, 23.25], [3.77, 6.49, 23.04], [6.17, 6.58, 25.36], [-1.23, 10.82, 25.39], [2.55, 8.98, 25.02], [1.26, 19.62, 7.82], [1.25, 15.28, 7.82], [-2.51, 17.46, 7.82], [0.0, 13.09, 9.62], [0.0, 17.46, 9.62], [2.52, 17.47, 11.42], [-1.24, 15.26, 11.42], [-1.28, 19.63, 11.42], [-2.53, 17.43, 14.7], [5.02, 13.11, 14.7], [1.28, 15.28, 14.7], [0.0, 17.46, 16.49], [3.78, 15.27, 16.52], [-1.25, 15.3, 18.31], [-1.24, 19.62, 18.31], [2.5, 17.45, 18.31], [1.18, 15.2, 21.58], [-2.7, 17.47, 21.7], [5.01, 12.97, 21.44], [3.76, 15.06, 23.19], [-0.0, 12.9, 23.24], [2.45, 12.96, 25.02], [2.19, 17.09, 25.14], [-1.41, 14.69, 25.52], [0.46, 2.94, 51.78], [4.21, 4.95, 50.43], [0.42, 4.78, 50.37], [2.31, 4.88, 49.02], [6.09, 4.81, 49.02], [2.32, 2.88, 47.69], [2.3, 6.81, 47.66], [0.41, 2.92, 46.28], [0.44, 6.78, 46.27], [4.2, 4.85, 44.94], [0.43, 4.85, 44.91], [2.3, 4.89, 43.52], [6.11, 4.82, 43.52], [2.31, 2.89, 42.19], [2.31, 6.82, 42.16], [0.41, 2.92, 40.77], [0.44, 6.78, 40.77], [4.2, 4.85, 39.44], [0.43, 4.85, 39.41], [2.3, 4.89, 38.02], [6.11, 4.82, 38.02], [2.31, 2.89, 36.68], [2.31, 6.82, 36.66], [0.41, 2.92, 35.27], [0.44, 6.78, 35.27], [4.2, 4.85, 33.93], [0.43, 4.85, 33.91], [2.3, 4.93, 32.54], [6.11, 4.8, 32.5], [2.33, 2.94, 31.24], [2.32, 6.86, 31.17], [0.47, 2.98, 29.75], [0.46, 6.85, 29.74], [3.81, 4.89, 28.35], [0.72, 4.9, 28.4], [6.09, 4.8, 27.44], [1.67, 2.93, 52.64], [6.82, 2.93, 52.66], [4.17, 3.77, 51.4], [0.38, 5.95, 51.28], [4.24, 14.72, 51.78], [0.43, 16.73, 50.43], [4.2, 16.56, 50.37], [-1.47, 16.66, 49.02], [2.31, 16.59, 49.02], [-1.46, 14.67, 47.69], [-1.48, 18.59, 47.66], [4.19, 14.7, 46.28], [-3.34, 18.57, 46.27], [0.43, 16.64, 44.94], [4.2, 16.63, 44.91], [-1.48, 16.67, 43.52], [2.33, 16.6, 43.52], [-1.46, 14.67, 42.19], [-1.46, 18.6, 42.16], [4.19, 14.71, 40.77], [-3.34, 18.56, 40.77], [0.43, 16.64, 39.44], [4.2, 16.63, 39.41], [-1.48, 16.67, 38.02], [2.33, 16.6, 38.02], [-1.46, 14.67, 36.68], [-1.46, 18.6, 36.66], [4.19, 14.71, 35.27], [-3.34, 18.56, 35.27], [0.43, 16.64, 33.93], [4.2, 16.63, 33.91], [-1.49, 16.62, 32.53], [2.34, 16.65, 32.5], [-1.47, 14.63, 31.18], [-1.47, 18.57, 31.22], [4.18, 14.67, 29.75], [-3.26, 18.51, 29.7], [0.1, 16.58, 28.32], [-2.94, 16.57, 28.34], [2.41, 16.7, 27.72], [-2.11, 14.71, 52.64], [3.04, 14.71, 52.66], [0.39, 15.56, 51.4], [-3.4, 17.74, 51.28], [0.46, 18.65, 51.78], [0.43, 1.02, 50.43], [4.2, 0.85, 50.37], [6.09, 0.95, 49.02], [2.31, 0.88, 49.02], [2.32, 18.59, 47.69], [6.08, 2.88, 47.66], [0.41, 18.63, 46.28], [4.22, 2.86, 46.27], [0.43, 0.93, 44.94], [4.2, 0.92, 44.91], [6.08, 0.96, 43.52], [2.33, 0.89, 43.52], [2.31, 18.6, 42.19], [6.09, 2.89, 42.16], [0.41, 18.63, 40.77], [4.22, 2.85, 40.77], [0.43, 0.93, 39.44], [4.2, 0.92, 39.41], [6.08, 0.96, 38.02], [2.33, 0.89, 38.02], [2.31, 18.6, 36.68], [6.09, 2.89, 36.66], [0.41, 18.63, 35.27], [4.22, 2.85, 35.27], [0.43, 0.93, 33.93], [4.2, 0.92, 33.91], [6.08, 0.94, 32.49], [2.33, 0.91, 32.52], [2.33, 18.62, 31.09], [6.11, 2.86, 31.11], [0.36, 18.54, 29.76], [4.19, 2.93, 29.75], [1.09, 0.96, 28.56], [3.63, 0.92, 28.64], [2.51, 1.12, 26.6], [1.67, 18.64, 52.64], [-0.74, 18.64, 52.66], [-3.39, 19.48, 51.4], [4.16, 2.03, 51.28], [4.24, 6.86, 51.78], [0.43, 8.87, 50.43], [4.2, 8.7, 50.37], [-1.47, 8.81, 49.02], [2.31, 8.74, 49.02], [6.1, 6.81, 47.69], [-1.48, 10.74, 47.66], [4.19, 6.85, 46.28], [4.22, 10.71, 46.27], [0.43, 8.78, 44.94], [4.2, 8.78, 44.91], [-1.48, 8.82, 43.52], [2.33, 8.74, 43.52], [6.09, 6.82, 42.19], [-1.46, 10.74, 42.16], [4.19, 6.85, 40.77], [4.22, 10.71, 40.77], [0.43, 8.78, 39.44], [4.2, 8.78, 39.41], [-1.48, 8.82, 38.02], [2.33, 8.74, 38.02], [6.09, 6.82, 36.68], [-1.46, 10.74, 36.66], [4.19, 6.85, 35.27], [4.22, 10.71, 35.27], [0.43, 8.78, 33.93], [4.2, 8.78, 33.91], [-1.48, 8.8, 32.51], [2.33, 8.78, 32.52], [6.1, 6.79, 31.17], [-1.47, 10.75, 31.17], [4.19, 6.87, 29.74], [4.24, 10.72, 29.73], [0.08, 8.78, 28.27], [4.59, 8.78, 28.36], [2.4, 8.81, 27.64], [5.45, 6.86, 52.64], [3.04, 6.86, 52.66], [0.39, 7.7, 51.4], [4.16, 9.88, 51.28], [0.46, 10.79, 51.78], [4.21, 12.8, 50.43], [0.42, 12.63, 50.37], [2.31, 12.74, 49.02], [-1.46, 12.66, 49.02], [2.32, 10.74, 47.69], [2.3, 14.66, 47.66], [0.41, 10.77, 46.28], [0.44, 14.64, 46.27], [4.2, 12.71, 44.94], [0.43, 12.71, 44.91], [2.3, 12.74, 43.52], [-1.45, 12.67, 43.52], [2.31, 10.74, 42.19], [2.31, 14.67, 42.16], [0.41, 10.78, 40.77], [0.44, 14.63, 40.77], [4.2, 12.71, 39.44], [0.43, 12.71, 39.41], [2.3, 12.74, 38.02], [-1.45, 12.67, 38.02], [2.31, 10.74, 36.68], [2.31, 14.67, 36.66], [0.41, 10.78, 35.27], [0.44, 14.63, 35.27], [4.2, 12.71, 33.93], [0.43, 12.71, 33.91], [2.3, 12.73, 32.51], [-1.45, 12.67, 32.53], [2.31, 10.74, 31.15], [2.32, 14.69, 31.18], [0.38, 10.75, 29.72], [0.46, 14.65, 29.76], [3.84, 12.69, 28.32], [0.76, 12.71, 28.4], [-1.4, 12.7, 27.44], [1.67, 10.79, 52.64], [-0.74, 10.78, 52.66], [4.17, 11.63, 51.4], [0.38, 13.81, 51.28]], "relaxed_positions_A": [[1.26, 6.53, 7.82], [1.25, 2.19, 7.82], [5.05, 4.37, 7.82], [-3.78, 19.64, 9.62], [0.0, 4.37, 9.62], [2.52, 4.38, 11.42], [6.32, 2.17, 11.42], [6.28, 6.53, 11.42], [5.03, 4.34, 14.7], [5.02, 0.02, 14.7], [1.28, 2.19, 14.7], [0.0, 4.36, 16.49], [3.78, 2.18, 16.52], [6.31, 2.2, 18.31], [-1.24, 6.53, 18.31], [2.5, 4.36, 18.31], [0.9, 2.06, 22.49], [4.91, 4.14, 21.74], [4.62, -0.15, 21.79], [3.73, 2.08, 24.46], [2.81, 19.93, 23.86], [-1.71, 18.55, 25.72], [2.37, 4.67, 25.24], [6.1, 2.86, 26.48], [5.04, 13.08, 7.82], [5.03, 8.74, 7.82], [1.27, 10.91, 7.82], [3.78, 6.55, 9.62], [3.78, 10.91, 9.62], [-1.26, 10.93, 11.42], [2.54, 8.72, 11.42], [2.5, 13.08, 11.42], [1.25, 10.89, 14.7], [1.24, 6.56, 14.7], [5.06, 8.73, 14.7], [3.78, 10.91, 16.49], [0.0, 8.73, 16.52], [2.53, 8.75, 18.31], [2.54, 13.07, 18.31], [-1.28, 10.9, 18.31], [5.02, 8.72, 21.47], [1.22, 10.86, 21.58], [1.19, 6.49, 21.53], [-0.07, 8.61, 23.33], [3.79, 6.41, 23.18], [6.16, 6.65, 25.23], [-1.34, 10.76, 25.22], [2.48, 8.71, 25.06], [1.26, 19.62, 7.82], [1.25, 15.28, 7.82], [-2.51, 17.46, 7.82], [0.0, 13.09, 9.62], [0.0, 17.46, 9.62], [2.52, 17.47, 11.42], [-1.24, 15.26, 11.42], [-1.28, 19.63, 11.42], [-2.53, 17.43, 14.7], [5.02, 13.11, 14.7], [1.28, 15.28, 14.7], [0.0, 17.46, 16.49], [3.78, 15.27, 16.52], [-1.25, 15.3, 18.31], [-1.24, 19.62, 18.31], [2.5, 17.45, 18.31], [1.1, 15.12, 21.57], [-2.65, 17.37, 21.74], [4.95, 12.88, 21.49], [3.75, 15.19, 23.13], [-0.23, 12.89, 23.35], [2.43, 12.66, 25.13], [2.01, 16.9, 25.2], [-1.58, 14.84, 25.33], [0.46, 3.11, 52.05], [4.21, 5.12, 50.7], [0.43, 4.95, 50.65], [2.31, 5.06, 49.3], [6.1, 4.98, 49.3], [2.33, 3.06, 47.96], [2.31, 6.98, 47.93], [0.41, 3.09, 46.55], [0.44, 6.96, 46.54], [4.21, 5.03, 45.21], [0.43, 5.03, 45.19], [2.3, 5.06, 43.8], [6.11, 4.99, 43.8], [2.32, 3.06, 42.46], [2.32, 6.99, 42.44], [0.41, 3.1, 41.05], [0.44, 6.95, 41.04], [4.21, 5.03, 39.71], [0.43, 5.03, 39.69], [2.3, 5.06, 38.29], [6.11, 4.99, 38.29], [2.32, 3.06, 36.96], [2.32, 6.99, 36.93], [0.41, 3.1, 35.54], [0.44, 6.95, 35.54], [4.21, 5.03, 34.21], [0.43, 5.03, 34.18], [2.31, 5.1, 32.82], [6.1, 4.97, 32.76], [2.36, 3.14, 31.46], [2.31, 7.05, 31.49], [0.49, 3.22, 29.98], [0.49, 7.03, 30.04], [3.7, 5.16, 28.51], [0.79, 5.16, 28.58], [6.05, 4.8, 28.27], [1.68, 3.11, 52.91], [6.82, 3.1, 52.93], [4.18, 3.95, 51.68], [0.39, 6.13, 51.55], [4.24, 14.89, 52.05], [0.43, 16.9, 50.7], [4.21, 16.73, 50.65], [-1.46, 16.84, 49.3], [2.32, 16.77, 49.3], [-1.45, 14.84, 47.96], [-1.47, 18.77, 47.93], [4.19, 14.88, 46.55], [-3.34, 18.74, 46.54], [0.43, 16.81, 45.21], [4.21, 16.81, 45.19], [-1.48, 16.85, 43.8], [2.33, 16.77, 43.8], [-1.46, 14.85, 42.46], [-1.46, 18.77, 42.44], [4.19, 14.88, 41.05], [-3.33, 18.74, 41.04], [0.43, 16.81, 39.71], [4.21, 16.81, 39.69], [-1.48, 16.85, 38.29], [2.33, 16.77, 38.29], [-1.46, 14.85, 36.96], [-1.46, 18.77, 36.93], [4.19, 14.88, 35.54], [-3.33, 18.74, 35.54], [0.43, 16.81, 34.21], [4.21, 16.81, 34.18], [-1.48, 16.83, 32.82], [2.34, 16.83, 32.78], [-1.46, 14.82, 31.55], [-1.46, 18.74, 31.44], [4.2, 14.81, 30.12], [-3.27, 18.73, 29.92], [0.2, 16.68, 28.67], [-3.21, 16.68, 28.7], [2.32, 16.04, 27.64], [-2.1, 14.89, 52.91], [3.04, 14.88, 52.93], [0.4, 15.73, 51.68], [-3.39, 17.91, 51.55], [0.46, 18.82, 52.05], [0.43, 1.19, 50.7], [4.21, 1.02, 50.65], [6.09, 1.13, 49.3], [2.32, 1.06, 49.3], [2.33, 18.77, 47.96], [6.09, 3.06, 47.93], [0.41, 18.8, 46.55], [4.22, 3.03, 46.54], [0.43, 1.1, 45.21], [4.21, 1.1, 45.19], [6.08, 1.14, 43.8], [2.33, 1.06, 43.8], [2.32, 18.77, 42.46], [6.1, 3.06, 42.44], [0.41, 18.81, 41.05], [4.22, 3.03, 41.04], [0.43, 1.1, 39.71], [4.21, 1.1, 39.69], [6.08, 1.14, 38.29], [2.33, 1.06, 38.29], [2.32, 18.77, 36.96], [6.1, 3.06, 36.93], [0.41, 18.81, 35.54], [4.22, 3.03, 35.54], [0.43, 1.1, 34.21], [4.21, 1.1, 34.18], [6.08, 1.12, 32.76], [2.34, 1.1, 32.76], [2.35, 18.79, 31.35], [6.13, 3.03, 31.35], [0.38, 18.71, 29.99], [4.22, 3.16, 29.96], [1.14, 1.19, 28.83], [3.64, 1.1, 28.91], [2.55, 1.13, 26.84], [1.68, 18.82, 52.91], [-0.74, 18.81, 52.93], [-3.38, 19.66, 51.68], [4.17, 2.2, 51.55], [4.24, 7.04, 52.05], [0.43, 9.05, 50.7], [4.21, 8.88, 50.65], [-1.46, 8.98, 49.3], [2.32, 8.91, 49.3], [6.11, 6.99, 47.96], [-1.47, 10.91, 47.93], [4.19, 7.02, 46.55], [4.22, 10.89, 46.54], [0.43, 8.96, 45.21], [4.21, 8.95, 45.19], [-1.48, 8.99, 43.8], [2.33, 8.92, 43.8], [6.1, 6.99, 42.46], [-1.46, 10.92, 42.44], [4.19, 7.03, 41.05], [4.22, 10.88, 41.04], [0.43, 8.96, 39.71], [4.21, 8.95, 39.69], [-1.48, 8.99, 38.29], [2.33, 8.92, 38.29], [6.1, 6.99, 36.96], [-1.46, 10.92, 36.93], [4.19, 7.03, 35.54], [4.22, 10.88, 35.54], [0.43, 8.96, 34.21], [4.21, 8.95, 34.18], [-1.48, 8.95, 32.77], [2.33, 8.97, 32.81], [6.11, 6.97, 31.42], [-1.47, 10.9, 31.41], [4.15, 7.05, 30.03], [4.22, 10.8, 29.95], [0.38, 8.92, 28.45], [5.31, 8.92, 28.62], [3.07, 8.92, 28.51], [5.46, 7.03, 52.91], [3.04, 7.03, 52.93], [0.4, 7.87, 51.68], [4.17, 10.05, 51.55], [0.46, 10.97, 52.05], [4.21, 12.98, 50.7], [0.43, 12.81, 50.65], [2.31, 12.91, 49.3], [-1.46, 12.84, 49.3], [2.33, 10.91, 47.96], [2.31, 14.84, 47.93], [0.41, 10.95, 46.55], [0.44, 14.81, 46.54], [4.21, 12.88, 45.21], [0.43, 12.88, 45.19], [2.3, 12.92, 43.8], [-1.44, 12.85, 43.8], [2.32, 10.92, 42.46], [2.32, 14.84, 42.44], [0.41, 10.95, 41.05], [0.44, 14.81, 41.04], [4.21, 12.88, 39.71], [0.43, 12.88, 39.69], [2.3, 12.92, 38.29], [-1.44, 12.85, 38.29], [2.32, 10.92, 36.96], [2.32, 14.84, 36.93], [0.41, 10.95, 35.54], [0.44, 14.81, 35.54], [4.21, 12.88, 34.21], [0.43, 12.88, 34.18], [2.31, 12.9, 32.8], [-1.46, 12.82, 32.8], [2.3, 10.93, 31.42], [2.32, 14.86, 31.52], [0.39, 10.86, 29.96], [0.43, 14.79, 30.12], [4.35, 12.88, 28.69], [2.3, 13.58, 27.58], [0.36, 12.89, 28.73], [1.68, 10.96, 52.91], [-0.74, 10.96, 52.93], [4.18, 11.8, 51.68], [0.39, 13.98, 51.55]], "largest_force_eV_per_A": 0.368}, "notes_on_the_results": {"warnings": ["Alone, the slab of Si₃Ge has states deep in its gap, as a face that isn't fully reconstructed does. Its bare levels, the dipole and the work may therefore be far from a real surface's, and so may the line-up where the crystals hardly bond.", "The joined cell has next to no gap in r²SCAN, so the offsets depend on how the states there are filled.", "The joined cell has rearranged, moving an atom of I in BiI₃ by 1.4 Å and an atom of Si in Si₃Ge by 2.3 Å, and another search could end elsewhere.", "Alone, the slab of Si₃Ge has rearranged, moving an atom of Ge by 2.2 Å. Its bare levels are that slab's, and the work is measured against it.", "Relaxation hadn't settled in the joined cell (0.37 eV/Å).", "The comparison with measurements had no search of the whole zone, and took every spin–orbit shift from r²SCAN, so it doesn't test how the edges of BiI₃ are found here."], "why_null": "Values of work_of_separation_J_per_m2 that aren't known to be sound are left out."}, "run_times": ["structure search with the learned potential PET-MAD and D3 (272 atoms): 907 s on 16 vCPUs (AMD EPYC).", "r²SCAN+rVV10 potentials and edges of a bulk crystal in our DFT code, 2 runs (4 to 8 atoms): 4 to 7 s each on 16 vCPUs (AMD EPYC).", "HSE06 band edges of a bulk crystal in our DFT code, 2 runs (4 to 8 atoms): 7 to 22 s each on 16 vCPUs (AMD EPYC).", "r²SCAN+rVV10 relaxation of a slab in our DFT code, 5 runs (72 to 272 atoms): 73 to 3,893 s each on 16 vCPUs (AMD EPYC).", "r²SCAN+rVV10 single point of a slab in our DFT code (272 atoms): 540 s on 60 vCPUs (Intel Xeon).", "r²SCAN+rVV10 single point of a slab in our DFT code, 2 runs (72 to 200 atoms): 124 to 185 s each on 16 vCPUs (AMD EPYC).", "HSE06 band edges of BiI₃, at listed points and over the zone, in our DFT code (8 atoms): 42 s on 16 vCPUs (AMD EPYC).", "HSE06 band edges of BiI₃ over the zone, without and with spin–orbit coupling, each started from r²SCAN, in our DFT code (8 atoms): 558 s on 16 vCPUs (Intel Xeon).", "HSE06 band edges of Si₃Ge, at listed points and over the zone, in our DFT code (4 atoms): 11 s on 16 vCPUs (AMD EPYC)."]}